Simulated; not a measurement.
{"formula": "Sr5Pt2In", "space_group": "I4/mcm", "property": "Bader charges", "method": {"name": "r²SCAN, with Bader's analysis of the density", "program": "our DFT code", "known_error": "In our tests on over 100 crystals, our DFT code's and VASP's mean charges of an element differed by 0.01 e in the median, and by about 0.3 e at most, in perchlorates, where our DFT code's match a calculation with all the electrons."}, "notes": ["A Bader charge is not an oxidation state: in a salt it's usually smaller, and in an alloy it also counts how the atoms share the space.", "Our own script averages the atoms' charges, and gives any maximum of the density on a bond between two like atoms of a non-metal or metalloid to those atoms.", "Electrons between the atoms, as in an electride, count as an atom's unless the density has a maximum there.", "The values leave out spin–orbit coupling."], "values": {"mean_charges_e": {"Sr": 1.24, "Pt": -1.85, "In": -2.48}, "mean_basin_volumes_Å3": {"Sr": 23.5, "Pt": 39.6, "In": 67.6}}, "structure": {"cell": {"a": 8.291, "c": 15.376}, "sites": [["Sr", "4c", 0, 0, 0], ["Sr", "16l", 0.1709, 0.6709, 0.1336], ["Pt", "8h", 0.3789, 0.8789, 0], ["In", "4a", 0, 0, 0.25]], "relaxed_in": "r²SCAN", "starting_structure": "a guess, made by putting other elements into another crystal's structure, and relaxing or resizing it with learned potentials"}, "ground_state": {"method": "r²SCAN", "program": "our DFT code", "energy_above_hull_meV_per_atom": 0, "magnetic_order": "none"}, "run_times": {"this_property": ["Our DFT code, r²SCAN single point with Bader charges (16 atoms, 200 k-points): 14 s on 16 vCPUs (AMD EPYC)."]}}